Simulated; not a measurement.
{"reaction": "NbCl5 + Ga(CH3)3 → Nb(CH3)Cl4 + Ga(CH3)2Cl", "what": "Exchange of ligands in the gas: Cl on Nb changes places with CH3 on the Ga of Ga(CH3)3.", "about": "One reaction of two uncharged molecules in the gas. The first is a precursor for atomic layer or chemical vapour deposition, a fragment of one or the product of its earlier exchanges, and the other a co-reactant, etchant, by-product or radical that it may meet. Such reactions run where doses overlap, and are only analogues of those on a surface. The reaction was listed by rule, so the same pair may react faster in another way, and its molecules may never have been made. Each is taken as a monomer, though some, such as BH3 and many of Al's, dimerise. Formulas show which atoms are joined, and no multiple bonds.", "method": {"program": "PySCF 2.15.1, in Gaussian basis sets with density fitting. Elements beyond Kr have scalar-relativistic core potentials, and lighter ones no relativity.", "search": "The learned potential OrbMol-v2 searched each molecule's shapes, conformers and spins. It sought the path from random guesses with the bonds half made, and by drawing the free molecules together, and followed each saddle down on both sides. Isomers of one complex are taken to interconvert freely.", "structures": "The lowest few forms of each molecule and the lowest path's saddles were relaxed in ωB97X-D3(BJ), in def2-TZVP with def2-SVP on C and H. So were that path's intermediates, and the reactants' complex and the deepest one where the potential binds them by over 34 kJ/mol, in one whole spin. That functional also gave the harmonic vibrations (by finite differences), the dipoles, the Mayer bond orders and the Hirshfeld charges, whose free atoms are spherical, spin-restricted Hartree–Fock ones.", "energies": "Single points on those structures in def2-TZVPD, with no counterpoise correction. ωB97M-V is the main method, and each molecule has the spin that is lowest in it. Open shells are unrestricted, and so is a singlet saddle, pair's complex or molecule with a partly filled d shell, where ωB97X-D3(BJ) finds that lower. Those states were tested for stability only in that functional, from which the others start. The d⁰ molecules of Cr, Ru and Os were tested too, unless a doubt says otherwise, but are taken as open shells only where all four functionals prefer that by 8 kJ/mol or more, since exact exchange favours it. Other singlet molecules are restricted and untested. r²SCAN has no exact exchange, and usually puts barriers too low. Spin–orbit coupling is left out, but for the levels of free O, OH and halogen atoms, which are from separate first-order PBE0 runs in our DFT code.", "CCSD(T)": "On restricted Hartree–Fock orbitals with a frozen core, in def2-TZVPP, plus MP2's change on going to def2-QZVPP. It isn't extrapolated to a complete basis. Transition metals' outer s and p shells, and the d shells of Ga to Br and In to I, are correlated in these valence bases with no counterpoise correction, which overbinds their saddles and complexes (by up to 26 kJ/mol, or 39%, in a few tests in MP2).", "thermal_terms": "Ideal gases at 1 bar, of rigid rotors with unscaled harmonic vibrations, each in one conformer. The entropy of modes under about 100 cm⁻¹ is damped by Grimme's formula. All the methods share these terms.", "rates": "Transition-state theory from the free reactants over each saddle, with Eckart's tunnelling. That is in series with their meeting, as hard spheres 5 Å across, and with the products' parting, by detailed balance with such a meeting (or for a single product, with its falling apart at kT/h). They're forward rates, in the limit of high pressure, with any complex in a steady state. An error of 10 kJ/mol changes one eightfold at 300 °C. The shared entropies' error can be tenfold too, and isn't in the spread."}, "known_errors": ["Against measurements on small molecules, ωB97M-V missed three of our five marks. Its reaction enthalpies are off by 7 kJ/mol on average (8%) in 27 cases with no transition metal, which passed, and by 20 (24%) in 14 with one, which missed. Its 16 rates of abstraction are off threefold on average, which passed. Its 12 other rates are off twentyfold, and their changes between like cases by 106%, which missed. The worst are its only two of transition metals: Ti(NMe2)4 with NH3 is ten million times too slow, for no known reason, and Fe(CO)4 with H2, which changes spin, 20,000 times too fast. Its 20 activation energies are off by 7 kJ/mol (42%), which missed. In that order CCSD(T), which lacks that Ti case, is off by 6%, 16%, elevenfold, eightfold and 21%. Four more cases have no calculated rate. Nearly all the rates are of silanes and germanes, and none is of Mo, W, Ru, Rh or Ir, nor of an exchange between centres, a silylation, an addition to an oxo or a transfer of O.", "In 47 random cases with a rate, most of them small, a separate search from other random starts gave one over ten times higher in 1 (2%), by 300,000 times, and over ten times lower in 2.", "DFT refines only the potential's lowest saddle for a stage, unless that fails. "], "molecules": {"NbCl5": {"spin": "singlet", "reacting_bonds": ["Nb–Cl 2.30 Å, order 1.13"], "charges_e": ["Nb +0.74"], "dipole_D": 0.02, "symmetry_number": 6}, "Ga(CH3)3": {"spin": "singlet", "reacting_bonds": ["Ga–C 1.97 Å, order 1.03"], "charges_e": ["Ga +0.52"], "dipole_D": 0.0, "symmetry_number": 6}, "Nb(CH3)Cl4": {"spin": "singlet", "reacting_bonds": ["Nb–C 2.14 Å, order 1.13"], "charges_e": ["Nb +0.75"], "dipole_D": 1.37, "symmetry_number": 2}, "Ga(CH3)2Cl": {"spin": "singlet", "reacting_bonds": ["Ga–Cl 2.17 Å, order 1.04"], "charges_e": ["Ga +0.53"], "dipole_D": 2.94, "symmetry_number": 2}}, "reaction_enthalpy_at_298_K_kJ_mol": {"ωB97M-V": -37.1, "PW6B95-D3(BJ)": -30.6, "PBE0-D3(BJ)": -30.6, "r²SCAN-D4": -25.8, "CCSD(T)": -29.7, "range": "11.3 kJ/mol, 37% of their mean size", "signs": "agree"}, "of_which_zero_point_kJ_mol": 2.1, "reaction_entropy_at_298_K_J_mol_K": 15.0, "ωB97M-V_reaction_free_energy_at_1_bar_kJ_mol": {"100 °C": -42.8, "200 °C": -44.5, "300 °C": -46.2, "400 °C": -48.0}, "paths": [{"whole_spin": "singlet", "tries": 64, "path": "The lowest found. A lower one may exist.", "stages": [{"no_barrier": "On the potential the free reactants can fall together into the products' complex with no barrier. ωB97X-D3(BJ) single points at 23 places on that approach, from +2 to -76 kJ/mol over those molecules in their lowest spins, show none over 4 kJ/mol, though one between two of them wouldn't show, and that functional and basis tend to bind more than ωB97M-V does."}], "lowest_complexes_found": [{"what": "the products' complex", "enthalpy_over_the_free_reactants_at_298_K_kJ_mol": {"ωB97M-V": -99.3, "PW6B95-D3(BJ)": -91.8, "PBE0-D3(BJ)": -87.8, "r²SCAN-D4": -80.1, "range": "19.2 kJ/mol, 21% of their mean size", "signs": "agree"}, "entropy_at_298_K_J_mol_K": -167.8, "parting": ["Nb–Cl 2.59 Å, order 0.62", "Ga–C 3.74 Å, order 0.00"], "forming": ["Nb–C 2.15 Å, order 1.12", "Ga–Cl 2.36 Å, order 0.51"], "other_bonds_between_the_two": ["Cl–Ga 2.39 Å, order 0.45"], "charge_on_the_first_reactants_atoms_e": -0.02}]}], "rates": {"no_saddle": "The methods enter only by the reaction's free energy, so their agreement says nothing of the rate's error.", "°C": [100, 200, 300, 400], "log10_rate_constant_cm3_per_molecule_and_s": {"hard spheres": [-9.6, -9.6, -9.5, -9.5]}, "ωB97M-V_log10_chance_per_collision": [0.0, 0.0, 0.0, 0.0], "ωB97M-V_limited_at_300_°C_by": "the reactants' meeting, so this is only a ceiling, and the need to line up can make the real rate far lower"}, "run_times": ["search over shapes, conformers and spins, with the learned potential OrbMol-v2, 4 runs (6 to 13 atoms): 19 to 27 s each on 4 vCPUs (AMD EPYC, Intel Xeon).", "ωB97X-D3(BJ) relaxations and vibrations, and single points in four functionals, in PySCF, 2 runs (6 to 9 atoms): 462 to 825 s each on 8 vCPUs (AMD EPYC).", "ωB97X-D3(BJ) relaxations and vibrations, and single points in four functionals, in PySCF, 2 runs (10 to 13 atoms): 248 to 341 s each on 4 vCPUs (Intel Xeon).", "search for a reaction's path, with the learned potential OrbMol-v2 (19 atoms): 719 s on 16 vCPUs (AMD EPYC).", "ωB97X-D3(BJ) single points along a path, in PySCF (19 atoms): 1,177 s on 16 vCPUs (AMD EPYC).", "ωB97X-D3(BJ) relaxation of a complex, its vibrations, and single points in four functionals, in PySCF (19 atoms): 3,952 s on 16 vCPUs (Intel Xeon).", "CCSD(T) in a triple-zeta basis, and MP2 in that and a quadruple-zeta one, in PySCF, 2 runs (6 to 9 atoms): 583 to 962 s each on 16 vCPUs (AMD EPYC).", "CCSD(T) in a triple-zeta basis, and MP2 in that and a quadruple-zeta one, in PySCF, 2 runs (10 to 13 atoms): 296 to 567 s each on 8 vCPUs (AMD EPYC, Intel Xeon)."]}